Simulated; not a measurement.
{"material": "I4mm BaSrTi₂O₆(100) [perovskite (110)] on Pnma YFeO₃(001)", "family": "junctions of semiconductors and insulators", "design": {"substrate": "YFeO3", "film": "BaSrTi2O6", "fit": 1}, "method": "One abrupt interface between two stoichiometric slabs in vacuum, at 0 K, with the film strained to the substrate. Indices are on the axes of each space group's standard setting. Each crystal was relaxed beforehand in r²SCAN+rVV10 in VASP. The learned potential PET-MAD ranked its faces and endings, and with D3 chose the arrangement, and but for magnetic metals and some other magnets set the film's thinning and inner displacements and each slab's far face, which DFT holds as they are. r²SCAN+rVV10 in our DFT code (PAW, 480 eV, dipole correction) relaxed up to 6 Å on each side of the interface, and the same atoms of each slab alone, for up to three pairs of endings. The values are those of the pair with the highest work of separation less the cost of its two cuts, which is the potential's less what the bare slabs gain in DFT. Band edges are those of the unstrained bulk crystals in HSE06, plus any spin–orbit shift from r²SCAN in VASP, lined up by the atoms' potentials in each slab's middle, and followed to the interface along any field there.", "check_against_measurements": {"summary": "The valence offsets were compared with published measurements on 103 pairs, whatever face was measured, and the conduction offsets on 40, many of them derived from measured gaps. They were 0.91 and 0.93 eV off (root mean square). Half of the valence offsets were within 0.38 eV, but 19 missed by over 1 eV, and the worst by 3.9 eV. Sorted afterwards, those with a face that is said to be made neutral by a partly filled plane, or with a warning of a field, did no better than predicting no change, and those with a gap of over 6 eV were about 1.2 eV off. The work and the dipole are unchecked. About a fifth of the library was added after this comparison: most of its magnets, ordered alloys and semimetals, every crystal of over 24 atoms, and those with Pr, Nd or a noble gas.", "properties": {"valence offset": {"bar": "missed, with a mean error in a change of 0.92 eV, against a bar of 0.35 and 1.76 for predicting no change", "least_change_taken_as_resolved": "0.95 eV"}, "conduction offset": {"bar": "missed, with a mean error in a change of 0.70 eV, against a bar of 0.35 and 1.42 for predicting no change", "least_change_taken_as_resolved": "0.95 eV"}}}, "known_limit": "Our DFT code often warns that a k-mesh, which is shifted off Γ, lacks the crystal's symmetry. For 107 bulk crystals with that warning, the HSE06 gaps were within 0.1 eV of VASP's. Its effect on the slabs is untested.", "warnings": ["HSE06 can miss a magnet's gap by over 1 eV. It makes those of iron(III)'s and chromium(III)'s oxides too wide, and those of manganese(II)'s compounds too narrow.", "BaSrTi₂O₆ is a small ordered cell, which stands for a crystal whose mixed atoms are usually disordered. Its gap and band edges may differ from a random one's by a few tenths of an eV.", "Nothing tests how far the two crystals would react in time, or whether this interface could be grown. Other faces, endings or oxygen contents can give very different values."], "caution": "Some of these results are doubtful; see the notes after them.", "substrate": {"formula": "YFeO3", "space_group": "Pnma", "lattice_lengths_A": [5.588, 7.568, 5.253], "face": "(001)", "cells_in_the_ending": 1, "outer_planes_before_relaxing": "O₂, O at 0.4 Å, Y₂Fe₂ at 1.0 Å, O at 1.6 Å", "on_the_relaxed_bare_face": "each element's outermost atom lies at a depth of 0.0 Å for O, 0.8 Å for Y and 0.9 Å for Fe", "space_group_note": "The group is that without the spins. The cell was relaxed in a magnetic order of lower symmetry.", "hse06_gap_eV": 3.63, "r2scan_rvv10_gap_without_spin_orbit_coupling_eV": 1.64, "spin_orbit_coupling_included": false, "bare_ionisation_energy_eV": 6.52, "bare_electron_affinity_eV": 2.89}, "film": {"formula": "BaSrTi2O6", "space_group": "I4mm", "lattice_lengths_A": [5.577, 5.577, 7.928], "face": "(100)", "cells_in_the_ending": 1, "outer_planes_before_relaxing": "O₂, BaSrTi₂O₂ at 1.4 Å, O₄ at 2.8 Å (the cut goes through a plane of O₄, and leaves it partly filled, with O₂)", "on_the_relaxed_bare_face": "each element's outermost atom lies at a depth of 0.0 Å for O, 0.9 Å for Ba, 1.1 Å for Ti and 1.3 Å for Sr", "note": "The lattice lengths are the unstrained crystal's, and the bare levels the strained film's.", "hse06_gap_eV": 3.31, "r2scan_rvv10_gap_without_spin_orbit_coupling_eV": 2.23, "spin_orbit_coupling_included": true, "bare_ionisation_energy_eV": 7.01, "bare_electron_affinity_eV": 3.7}, "fit": "1 cell of BaSrTi₂O₆(100) on 1 of YFeO₃(001), with [010] along [100], in 42.3 Å² and 160 atoms; the film is strained by +0.2% and −4.5% in the plane and +2.4% along its normal", "values": {"valence_offset_eV": -0.68, "conduction_offset_eV": -1.0, "work_of_separation_J_per_m2": 2.72, "shortest_distance_across_A": 2.01, "interface_dipole_eV": -0.19, "alignment": "staggered (type II), with the lower conduction edge in BaSrTi₂O₆ and the higher valence edge in YFeO₃"}, "standard_errors": {}, "definitions": {"valence_offset_eV": "The film's valence edge less the substrate's.", "conduction_offset_eV": "The film's conduction edge less the substrate's.", "work_of_separation_J_per_m2": "The energy to part the interface into two relaxed slabs, with the film still strained.", "shortest_distance_across_A": "The shortest distance between an atom of the substrate and one of the film.", "interface_dipole_eV": "How far joining raises the film's levels against the substrate's, from where a common vacuum level puts them."}, "search": ["the learned potential PET-MAD, with D3's dispersion, relaxed 32 placings, and has a work of separation of 2.97 J/m² for this one", "YFeO₃ ends, before relaxing and in one cell of its face, in O₂, O at 0.4 Å, Y₂Fe₂ at 1.0 Å, O at 1.6 Å", "BaSrTi₂O₆ ends, before relaxing and in one cell of its face, in O₂, BaSrTi₂O₂ at 1.4 Å, O₄ at 2.8 Å (the cut goes through a plane of O₄, and leaves it partly filled, with O₂)", "BaSrTi₂O₆'s indices are on its ordered cell's axes, and its (100) is the (110) face of its parent perovskite", "the potential has no spin, and was given Ga in place of Fe"], "other_endings": [], "bonding": "shortest distance across 2.01 Å (Ti–O, the film's atom first); contacts within 1.17 times their covalent radii and 0.7 Å of both atoms' shortest: Ti–O 4.7 per nm² at 2.01 Å, O–Fe 4.7 per nm² at 2.02 Å, O–Y 9.5 per nm² at 2.40–2.82 Å, Ba–O 2.4 per nm² at 2.52 Å", "magnetism": ["bulk YFeO₃ is antiferromagnetic, with 4.0 µB on Fe, which came lowest from 4 collinear starts in VASP's r²SCAN before it was relaxed, by 82 meV for each magnetic atom; longer and non-collinear orders weren't tried, and the real crystal's may differ", "in our DFT code's spheres, which differ from VASP's, its magnetic atoms nearest the interface have 3.8 µB on Fe, against 3.6 µB on Fe at the bare face; inside the slab they have 3.8 µB on Fe", "YFeO₃'s cells are counted as magnetic ones, and its slab's moments needn't cancel", "YFeO₃'s edges leave out spin–orbit coupling", "with spins started as in the bulk, the joined cell has 0.0 µB, and its parts 0.0"], "moments_of_the_structures_atoms_bohr_magnetons": [-0.17, 0.17, -0.0, -0.0, 3.62, -3.62, 0.0, 0.0, 0.04, -0.04, -0.07, 0.07, -0.0, -0.0, -3.76, 3.76, -0.0, 0.0, -0.01, 0.01, 0.01, -0.01, -0.0, 0.0, 3.78, -3.78, -0.0, -0.0, 0.01, -0.01, -0.01, 0.01, 0.0, 0.0, -3.79, 3.79, 0.0, -0.0, -0.01, 0.01, 0.01, -0.01, 0.0, 0.0, 3.79, -3.79, -0.0, -0.0, 0.01, -0.01, -0.01, 0.01, 0.0, -0.0, -3.79, 3.79, 0.0, -0.0, -0.01, 0.01, 0.01, -0.01, 0.0, -0.0, 3.79, -3.79, 0.0, -0.0, 0.01, -0.01, -0.01, 0.01, -0.0, -0.0, -3.77, 3.77, 0.0, 0.0, -0.03, 0.03, 0.0, -0.0, -0.0, 0.0, 3.76, -3.76, 0.0, -0.0, -0.08, 0.08, 0.0, 0.0, 0.0, -0.0, -0.0, -0.0, 0.0, 0.0, 0.0, 0.0, 0.0, 0.0, -0.0, -0.0, -0.0, -0.0, 0.0, 0.0, 0.0, 0.0, 0.0, 0.0, 0.0, -0.0, -0.0, 0.0, 0.0, 0.0, -0.0, -0.0, 0.0, 0.0, 0.0, 0.0, 0.0, -0.0, 0.0, 0.0, 0.0, 0.0, -0.0, -0.0, 0.0, -0.0, -0.0, 0.0, 0.0, 0.0, -0.0, -0.0, 0.0, 0.0, 0.0, -0.0, 0.0, -0.0, -0.0, 0.0, 0.0, 0.0, -0.0, -0.0, -0.0, 0.0, -0.02, 0.02, -0.0, 0.0, -0.08, 0.08], "structure": {"cell_A": [[5.588, 0.0, 0.0], [0.0, 7.568, 0.0], [0.0, 0.0, 56.0]], "symbols": "O O O Y Fe Fe Y O O O O O O Y Fe Fe Y O O O O O O Y Fe Fe Y O O O O O O Y Fe Fe Y O O O O O O Y Fe Fe Y O O O O O O Y Fe Fe Y O O O O O O Y Fe Fe Y O O O O O O Y Fe Fe Y O O O O O O Y Fe Fe Y O O O O O Ba Sr Ti Ti O O O O O O Ba Sr Ti Ti O O O O O O Ba Sr Ti Ti O O O O O O Ba Sr Ti Ti O O O O O O Ba Sr Ti Ti O O O O O O Ba Sr Ti Ti O O O O O O Ba Sr Ti Ti O O O O", "substrate_atoms": 90, "positions_from_the_learned_potential_A": [[1.86, 3.61, 6.65], [1.86, 0.18, 6.65], [0.15, 5.67, 7.1], [2.99, 1.89, 7.41], [0.19, 7.55, 7.55], [0.19, 3.8, 7.55], [2.46, 5.68, 7.47], [5.29, 1.89, 7.72], [3.95, 4.16, 8.48], [3.95, 7.19, 8.48], [1.1, 4.12, 9.21], [1.1, 7.22, 9.21], [2.59, 1.89, 9.55], [5.21, 5.67, 9.93], [2.82, 7.56, 10.1], [2.82, 3.79, 10.1], [0.39, 1.89, 10.21], [3.02, 5.68, 10.64], [4.48, 3.34, 11.13], [4.48, 0.44, 11.13], [1.7, 3.35, 11.7], [1.7, 0.43, 11.7], [0.22, 5.68, 12.13], [3.19, 1.89, 12.61], [0.0, 0.0, 12.71], [0.0, 3.78, 12.71], [2.4, 5.68, 12.81], [5.37, 1.89, 13.29], [3.89, 4.21, 13.72], [3.89, 7.14, 13.72], [1.09, 4.21, 14.33], [1.09, 7.14, 14.33], [2.58, 1.89, 14.76], [5.2, 5.68, 15.24], [2.79, 0.0, 15.34], [2.79, 3.78, 15.34], [0.39, 1.89, 15.44], [3.01, 5.68, 15.92], [4.5, 3.35, 16.35], [4.5, 0.43, 16.35], [1.7, 3.35, 16.96], [1.7, 0.43, 16.96], [0.22, 5.68, 17.38], [3.19, 1.89, 17.87], [0.0, 0.0, 17.97], [0.0, 3.78, 17.97], [2.4, 5.68, 18.07], [5.37, 1.89, 18.55], [3.89, 4.21, 18.98], [3.89, 7.14, 18.98], [1.09, 4.21, 19.58], [1.09, 7.14, 19.58], [2.58, 1.89, 20.01], [5.2, 5.68, 20.49], [2.79, 0.0, 20.59], [2.79, 3.78, 20.59], [0.39, 1.89, 20.69], [3.01, 5.68, 21.17], [4.5, 3.35, 21.6], [4.5, 0.43, 21.6], [1.7, 3.35, 22.21], [1.7, 0.43, 22.21], [0.22, 5.68, 22.64], [3.19, 1.89, 23.12], [0.0, 0.0, 23.22], [0.0, 3.78, 23.22], [2.4, 5.68, 23.32], [5.37, 1.89, 23.8], [3.89, 4.2, 24.2], [3.89, 7.15, 24.2], [1.1, 4.21, 24.8], [1.1, 7.14, 24.8], [2.59, 1.89, 25.28], [5.19, 5.68, 25.71], [2.79, 7.56, 25.8], [2.79, 3.79, 25.8], [0.39, 1.89, 25.99], [2.99, 5.68, 26.37], [4.49, 3.44, 26.8], [4.49, 0.34, 26.8], [1.75, 3.4, 27.4], [1.75, 0.39, 27.4], [0.23, 5.68, 27.91], [3.18, 1.89, 28.35], [0.02, 7.55, 28.39], [0.02, 3.8, 28.39], [2.51, 5.68, 28.56], [5.44, 1.89, 28.65], [3.94, 4.04, 29.54], [3.94, 7.31, 29.55], [1.11, 7.41, 49.35], [4.31, 3.94, 49.35], [5.51, 1.89, 48.43], [5.5, 5.68, 48.09], [3.01, 3.79, 48.18], [2.42, 7.56, 48.18], [2.71, 1.89, 48.42], [2.73, 5.68, 48.15], [4.04, 3.69, 46.69], [1.2, 3.75, 46.89], [1.39, 0.09, 46.69], [4.23, 0.04, 46.88], [2.72, 5.67, 45.36], [2.71, 1.89, 45.33], [5.44, 0.02, 45.39], [5.58, 3.76, 45.39], [5.51, 5.68, 45.42], [5.52, 1.89, 45.33], [1.32, 0.0, 43.96], [4.11, 0.0, 43.96], [4.11, 3.78, 43.96], [1.32, 3.79, 43.96], [5.51, 1.88, 42.54], [5.51, 5.66, 42.54], [2.72, 3.77, 42.54], [2.72, 7.55, 42.54], [2.72, 1.9, 42.53], [2.72, 5.68, 42.54], [4.12, 3.79, 41.11], [1.32, 3.79, 41.11], [1.32, 7.57, 41.11], [4.11, 0.0, 41.11], [2.72, 5.67, 39.68], [2.72, 1.88, 39.68], [5.51, 7.55, 39.68], [5.51, 3.77, 39.68], [5.51, 5.68, 39.68], [5.51, 1.9, 39.68], [1.32, 0.0, 38.25], [4.11, 0.0, 38.25], [4.11, 3.78, 38.25], [1.32, 3.79, 38.25], [5.51, 1.88, 36.83], [5.51, 5.66, 36.83], [2.72, 3.77, 36.83], [2.72, 7.55, 36.83], [2.72, 1.9, 36.82], [2.72, 5.68, 36.83], [4.14, 3.81, 35.39], [1.33, 3.81, 35.42], [1.33, 7.54, 35.42], [4.14, 7.54, 35.39], [2.7, 5.67, 34.0], [2.7, 1.89, 34.05], [5.48, 0.01, 34.0], [5.48, 3.77, 34.0], [5.55, 5.67, 33.86], [5.56, 1.89, 34.07], [1.41, 0.13, 32.6], [4.15, 0.1, 32.56], [4.15, 3.68, 32.56], [1.41, 3.65, 32.6], [5.53, 1.89, 31.18], [5.38, 5.67, 31.23], [2.65, 3.81, 31.13], [2.65, 7.54, 31.13], [2.75, 1.89, 30.72], [2.83, 5.67, 31.33], [1.23, 4.12, 29.92], [1.23, 7.23, 29.92]], "relaxed_positions_A": [[1.86, 3.61, 6.65], [1.86, 0.18, 6.65], [0.15, 5.67, 7.1], [2.99, 1.89, 7.41], [0.19, 7.55, 7.55], [0.19, 3.8, 7.55], [2.46, 5.68, 7.47], [5.29, 1.89, 7.72], [3.95, 4.16, 8.48], [3.95, 7.19, 8.48], [1.1, 4.12, 9.21], [1.1, 7.22, 9.21], [2.59, 1.89, 9.55], [5.21, 5.67, 9.93], [2.82, 7.56, 10.1], [2.82, 3.79, 10.1], [0.39, 1.89, 10.21], [3.02, 5.68, 10.64], [4.48, 3.34, 11.13], [4.48, 0.44, 11.13], [1.7, 3.35, 11.7], [1.7, 0.43, 11.7], [0.22, 5.68, 12.13], [3.19, 1.89, 12.61], [0.0, 0.0, 12.71], [0.0, 3.78, 12.71], [2.4, 5.68, 12.81], [5.37, 1.89, 13.29], [3.89, 4.21, 13.72], [3.89, 7.14, 13.72], [1.09, 4.21, 14.33], [1.09, 7.14, 14.33], [2.58, 1.89, 14.76], [5.2, 5.68, 15.24], [2.79, 0.0, 15.34], [2.79, 3.78, 15.34], [0.39, 1.89, 15.44], [3.01, 5.68, 15.92], [4.5, 3.35, 16.35], [4.5, 0.43, 16.35], [1.7, 3.35, 16.96], [1.7, 0.43, 16.96], [0.22, 5.68, 17.38], [3.19, 1.89, 17.87], [0.0, 0.0, 17.97], [0.0, 3.78, 17.97], [2.4, 5.68, 18.07], [5.37, 1.89, 18.55], [3.89, 4.21, 18.98], [3.89, 7.14, 18.98], [1.09, 4.21, 19.58], [1.09, 7.14, 19.58], [2.58, 1.89, 20.01], [5.2, 5.68, 20.49], [2.79, 0.0, 20.59], [2.79, 3.78, 20.59], [0.39, 1.89, 20.69], [3.01, 5.68, 21.17], [4.5, 3.35, 21.6], [4.5, 0.43, 21.6], [1.7, 3.35, 22.21], [1.7, 0.43, 22.21], [0.22, 5.68, 22.64], [3.19, 1.89, 23.12], [0.0, 0.0, 23.22], [0.0, 3.78, 23.22], [2.4, 5.68, 23.32], [5.37, 1.89, 23.8], [3.88, 4.22, 24.22], [3.88, 7.13, 24.22], [1.1, 4.22, 24.84], [1.1, 7.13, 24.84], [2.57, 1.89, 25.26], [5.18, 5.68, 25.73], [2.79, 7.56, 25.83], [2.79, 3.79, 25.83], [0.39, 1.89, 25.98], [3.01, 5.68, 26.45], [4.51, 3.43, 26.81], [4.51, 0.36, 26.81], [1.75, 3.37, 27.45], [1.75, 0.42, 27.45], [0.24, 5.68, 27.91], [3.18, 1.89, 28.41], [0.03, 7.55, 28.42], [0.03, 3.8, 28.42], [2.49, 5.68, 28.61], [5.42, 1.89, 28.72], [3.91, 4.04, 29.61], [3.91, 7.31, 29.61], [1.12, 7.41, 49.4], [4.31, 3.94, 49.4], [5.52, 1.9, 48.48], [5.51, 5.68, 48.14], [3.02, 3.79, 48.23], [2.42, 7.56, 48.23], [2.72, 1.89, 48.48], [2.74, 5.68, 48.21], [4.05, 3.69, 46.74], [1.21, 3.75, 46.94], [1.39, 0.09, 46.74], [4.23, 0.04, 46.93], [2.72, 5.67, 45.41], [2.72, 1.89, 45.38], [5.44, 0.02, 45.45], [5.59, 3.76, 45.45], [5.52, 5.68, 45.47], [5.53, 1.9, 45.38], [1.33, 0.0, 44.02], [4.12, 0.01, 44.02], [4.12, 3.78, 44.02], [1.33, 3.79, 44.02], [5.52, 1.88, 42.59], [5.52, 5.66, 42.59], [2.73, 3.77, 42.59], [2.73, 7.55, 42.59], [2.72, 1.9, 42.59], [2.73, 5.68, 42.59], [4.12, 3.79, 41.16], [1.33, 3.79, 41.16], [1.33, 7.57, 41.16], [4.12, 0.0, 41.16], [2.73, 5.67, 39.73], [2.73, 1.88, 39.74], [5.52, 7.55, 39.74], [5.52, 3.77, 39.74], [5.52, 5.68, 39.73], [5.52, 1.9, 39.73], [1.33, 0.0, 38.31], [4.12, 0.01, 38.31], [4.12, 3.78, 38.31], [1.33, 3.79, 38.31], [5.52, 1.88, 36.88], [5.52, 5.66, 36.88], [2.73, 3.77, 36.88], [2.73, 7.55, 36.88], [2.72, 1.9, 36.88], [2.73, 5.68, 36.88], [4.14, 3.81, 35.46], [1.33, 3.82, 35.48], [1.33, 7.54, 35.48], [4.14, 7.54, 35.46], [2.72, 5.67, 34.06], [2.72, 1.89, 34.1], [5.51, 0.02, 34.04], [5.51, 3.76, 34.04], [5.53, 5.68, 33.93], [5.53, 1.89, 34.14], [1.39, 0.13, 32.67], [4.15, 0.12, 32.62], [4.15, 3.67, 32.62], [1.39, 3.65, 32.67], [5.54, 1.89, 31.23], [5.38, 5.68, 31.3], [2.67, 3.81, 31.18], [2.67, 7.54, 31.18], [2.74, 1.89, 30.77], [2.84, 5.68, 31.41], [1.23, 4.14, 30.0], [1.23, 7.21, 30.0]], "largest_force_eV_per_A": 0.029}, "notes_on_the_results": {"warnings": ["BaSrTi₂O₆'s bare levels, and so the dipole, are those of its partly filled plane, and may be far from a real surface's. So may the line-up, where the crystals hardly bond.", "The joined cell has rearranged, moving an atom of O in BaSrTi₂O₆ by 2.9 Å, and another search could end elsewhere.", "Alone, the slab of BaSrTi₂O₆ has rearranged, moving an atom of O by 2.6 Å, much as in the joined cell. Its bare levels are that slab's, and the work is measured against it."]}, "run_times": ["structure search with the learned potential PET-MAD and D3 (160 atoms): 678 s on 16 vCPUs (Intel Xeon).", "r²SCAN+rVV10 potentials and edges of a bulk crystal in our DFT code, 2 runs (10 to 20 atoms): 10 to 20 s each on 16 vCPUs (AMD EPYC, Intel Xeon).", "HSE06 band edges of a bulk crystal in our DFT code, 2 runs (10 to 20 atoms): 11 to 21 s each on 16 vCPUs (AMD EPYC).", "r²SCAN+rVV10 relaxation of a slab in our DFT code, 3 runs (70 to 160 atoms): 73 to 1,007 s each on 16 vCPUs (AMD EPYC, Intel Xeon).", "r²SCAN+rVV10 single point of a slab in our DFT code (160 atoms): 394 s on 60 vCPUs (AMD EPYC).", "r²SCAN+rVV10 single point of a slab in our DFT code, 2 runs (70 to 90 atoms): 140 to 151 s each on 16 vCPUs (Intel Xeon)."]}